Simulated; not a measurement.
{"series": "Core-level shifts of the host's atoms around a guest on a site of Ga next to S on a site of N in wurtzite GaN", "what_changes": "the guest and the charge, and with them at times the shape or the kind of site", "about": "These values are gathered from the members' own records, and the series may have further members that aren't given here. A pair of members is compared in the methods that have both. The methods disagree on it if two put it in opposite orders, each by more than any stated margin, and it's otherwise too close to tell if one is within that margin. Signs are counted likewise. A percentage is null where the mean size is within the margin. Agreement between methods doesn't show that they're right.", "quantities": [{"quantity": "the Ga 2p shift of the defect's own Ga, or else of the one whose bonds it changes most, or if our count of bonds finds none, of the one within 5.5 Å that has the largest initial-state shift, against its own site in the perfect crystal (or, if it's on none, the mean of the sites), in eV", "methods_and_checks": ["Each is a ΔSCF shift in VASP, with a whole core hole, on r²SCAN's structure in a cell of 156 sites, and is positive for a higher binding energy. A small v is a vacancy. This method missed its lab check: r²SCAN's shifts of hosts' atoms were a mean 56% off those measured for the same bonds at surfaces, at interfaces and in films, mostly too large at charged defects and too small at neutral ones, and its shifts of guests were 89% off. That of Si–H in silicon had the wrong sign, and no metal's line was checked."], "members": [{"member": "Be_Ga–S_N(0)", "note": "The Ga is on or near a site of its own, 2.2 Å from the nearest part of the defect, and has 3 N at 1.91 to 1.92 Å and 1 S at 2.24 Å. Another Ga's initial-state shift in r²SCAN is the other way, -0.16 eV against this one's +0.41.", "r²SCAN": 0.29, "HSE06": 0.29, "PBEsol": 0.27}, {"member": "Ca_Ga–S_N(0)", "note": "The Ga is on or near a site of its own, 2.2 Å from the nearest part of the defect, and has 3 N at 1.91 to 1.93 Å and 1 S at 2.23 Å. Another Ga's initial-state shift in r²SCAN is the other way, -0.20 eV against this one's +0.48.", "r²SCAN": 0.37, "HSE06": 0.38, "PBEsol": 0.35}, {"member": "Cd_Ga–S_N(0)", "note": "The Ga is on or near a site of its own, 2.2 Å from the nearest part of the defect, and has 3 N at 1.91 to 1.92 Å and 1 S at 2.22 Å.", "r²SCAN": 0.34, "HSE06": 0.35, "PBEsol": 0.32}, {"member": "Li_Ga–S_N(-1)", "note": "The Ga is on or near a site of its own, 2.2 Å from the nearest part of the defect, and has 3 N at 1.92 to 1.93 Å and 1 S at 2.22 Å.", "r²SCAN": -0.07, "HSE06": -0.07, "PBEsol": -0.08}, {"member": "Mg_Ga–S_N(0)", "note": "The Ga is on or near a site of its own, 2.2 Å from the nearest part of the defect, and has 3 N at 1.91 to 1.92 Å and 1 S at 2.23 Å.", "r²SCAN": 0.34, "HSE06": 0.34, "PBEsol": 0.32}], "agreement": {"margin": 0.1, "all methods": {"on_each_member's_sign": {"agree": 4, "disagree": 0, "too_close_to_tell": 1}, "on_each_pair's_order": {"agree": 4, "disagree": 0, "too_close_to_tell": 6}}, "HSE06 against r²SCAN": {"on_each_member's_sign": {"agree": 4, "disagree": 0, "too_close_to_tell": 1}, "on_each_pair's_order": {"agree": 4, "disagree": 0, "too_close_to_tell": 6}, "mean_difference": 0.004, "mean_absolute_difference_as_percent_of_the_mean_size": 1.4, "mean_absolute_difference_in_changes_between_members_as_percent_of_their_mean_size": 3.2}, "PBEsol against r²SCAN": {"on_each_member's_sign": {"agree": 4, "disagree": 0, "too_close_to_tell": 1}, "on_each_pair's_order": {"agree": 4, "disagree": 0, "too_close_to_tell": 6}, "mean_difference": -0.018, "mean_absolute_difference_as_percent_of_the_mean_size": 6.4, "mean_absolute_difference_in_changes_between_members_as_percent_of_their_mean_size": 2.2}}}]}